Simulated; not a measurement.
{"property": "cleavage", "host": "Sb2Te3", "host_structure": "tetradymite", "plane": "(0 0 0 1)", "series": ["The cleavage of tetradymite Sb2Te3", "The cleavage of tetradymite crystals on (0 0 0 1)"], "definition": "The work of separation is the energy to part the crystal at a cut, per unit area, and so is the sum of the two new faces' energies. The rigid one moves the two sides apart with no atom relaxed, and the traction is its slope with the opening. The cut is the one with the lowest relaxed work that was found in the plane's own cell, and the lowest work also counts any wider cell that was searched. Griffith's toughness is the stress intensity at which a sharp mode-I crack on this plane releases the lowest work, by anisotropic elasticity in plane strain. It is given as a range over the directions of the crack's front. It leaves out lattice trapping and plastic flow, so a ductile metal's real toughness is far higher. The z axis is the plane's normal, so a slab's upper face is (0 0 0 1).", "method": "r²SCAN+rVV10 in VASP 6.6.1 (a patched build), on 10 atoms that are 20.7 Å thick, in a cell of 4.29 × 4.29 Å at 60°, with about 12.5 Å of vacuum once they're apart. The learned potential PET-MAD ranked 3 cuts of the plane's own cell, and searched the lowest for other forms, in 36 relaxations from shakes and bursts of heat. It searched 1 doubled cell and the 2×2 one likewise, for reconstructions and stepped cuts, in 712 more. r²SCAN+rVV10 then relaxed the starts that are listed, and every value and structure here is DFT's. No atom was added or removed, and a reconstruction of a longer period would be missed. Proposed forms in which a layer peels off were left out, since in a metastable crystal they begin another phase. So were clean faces on which the search's heat or hard shakes had put an atom on another element's site, or sunk one metal below another, which takes diffusion. The slab's middle, with 2 of its atoms, was held as in the crystal. The rest was relaxed on 27 k-points, and the energy is on 75 k-points, with Gaussian smearing of 0.1 eV and, where its faces differ, a dipole correction. A relaxation had that only if the slab has a gap and its two vacuum levels differ by over 1 eV. The closed cell has the same points in the plane, and its cut was opened by lengthening its third vector, with fewer points along that as it opens. All values are from plane waves to 600 eV and the PAW datasets Sb_d_GW and Te (but Te_sv_GW in rev-vdW-DF2 and Te_sv_GW in optB88-vdW). Stresses were corrected for the basis's Pulay stress. The clean cells were run without spin. rev-vdW-DF2 and optB88-vdW repeated the key energies, and the traction at r²SCAN+rVV10's peak, as single points on its structures, strained to their own lattices. The other functionals had the starting moments of r²SCAN+rVV10's magnetic states, and tried no others. Bader's charges are from critic2. Neighbours are listed out to 3.67 Å, or to 1.22 times the nearest one's distance if that is more, and gaps are those on the k-mesh. There is no spin–orbit coupling, zero-point motion or temperature.", "known_errors": "On the cases calculated so far, the main method missed its check against published measurements, most of them taken from abstracts or at second hand: Griffith's toughness was off by 31% (0.18 MPa√m) at the median of 37 measured planes of brittle crystals, and too low in 25, and the order was right in 92% of the pairs whose measurements differ by over 30%. The plane of lowest toughness was one that is seen to cleave most readily in 36 of 47 crystals. In a sample of planes, a finer k-mesh or a thicker slab moved the work by under 1%, but by 3% where a face reconstructs deeply. Single points in a second code, our DFT code, on the same structures gave most works within 2%, and all within about 4%. With dispersion a slab still attracts its images: twice the vacuum raised such functionals' works by up to 0.013 J/m², which is 3% of a layered crystal's. A harder search of the wider cells was then added wherever a wider form competes, except in metallic elements, but such a plane may have a still lower one. The traction is that of the cut of the lowest rigid work, and on the learned potential another cut's peak is over 10% lower in 4% of planes. ", "rigid_work_of_separation_J_per_m2": {"r2SCAN+rVV10": 0.323, "rev-vdW-DF2": 0.317, "optB88-vdW": 0.352}, "relaxed_work_of_separation_J_per_m2": {"r2SCAN+rVV10": 0.322, "rev-vdW-DF2": 0.318, "optB88-vdW": 0.352}, "agreement_on_the_lowest_work": "The methods span 0.034 J/m², or 10% of their mean size.", "peak_traction_GPa": {"r2SCAN+rVV10": 1.31, "rev-vdW-DF2": 1.27, "optB88-vdW": 1.29}, "agreement_on_the_traction": "The methods span 0.04 GPa, or 3% of their mean size.", "opening_at_the_peak_r2SCAN+rVV10_ang": 0.96, "Griffith_toughness_r2SCAN+rVV10_MPa_sqrt_m": [0.107, 0.109], "stiffness_along_the_normal_r2SCAN+rVV10_GPa": 33, "cut": {"bonds_broken_in_the_cell": "none", "outermost_atoms": "1 Te on both faces", "gap_between_its_atomic_planes_ang": 2.98}, "perfect_crystal_r2SCAN+rVV10": {"space_group": "R-3m (166)", "conventional_cell_to_which_the_indices_refer": {"a_ang": 4.292, "c_ang": 31.008, "gamma": 120.0}, "gap_eV": 0.28, "atoms": [{"element": "Te", "neighbours_ang": "3 Sb at 3.005", "bader_charge_e": -0.34}, {"element": "Sb", "neighbours_ang": "3 Te at 3.005, 3 Te at 3.172", "bader_charge_e": 0.59}, {"element": "Te", "neighbours_ang": "6 Sb at 3.172", "bader_charge_e": -0.49}]}, "rigid_opening_r2SCAN+rVV10": {"columns": ["opening_ang", "energy_J_per_m2", "traction_GPa", "gap_eV"], "rows": ["0 | 0.0 | -0.01 | 0.28", "0.15 | 0.004 | 0.5 | 0.33", "0.3 | 0.014 | 0.82 | 0.37", "0.45 | 0.028 | 1.07 | 0.41", "0.6 | 0.046 | 1.2 | 0.44", "0.8 | 0.071 | 1.28 | 0.47", "0.96 | 0.092 | 1.31 | 0.49", "1.05 | 0.103 | 1.29 | 0.5", "1.4 | 0.146 | 1.12 | 0.52", "1.9 | 0.197 | 0.83 | 0.54", "2.6 | 0.243 | 0.52 | 0.56", "3.6 | 0.278 | 0.25 | 0.57", "apart | 0.323 | – | 0.58"]}, "starts_on_the_coarser_mesh_r2SCAN+rVV10": [{"start": "the rigid cut", "work_J_per_m2": 0.32, "ended": "as the one given"}, {"start": "a shake of the best", "work_J_per_m2": 0.32}], "relaxed_slab_r2SCAN+rVV10": {"slab_gap_eV": 0.58, "ionisation_energy_of_the_highest_filled_level_which_may_be_a_surface_state_eV": 4.93, "outermost_atoms_of_either_face": [{"element": "Te", "depth_ang": 0.0, "moved_outwards_ang": 0.0, "moved_sideways_ang": 0.0, "neighbours_ang": "3 Sb at 2.998", "bader_charge_e": -0.36}, {"element": "Sb", "depth_ang": 1.69, "moved_outwards_ang": 0.01, "moved_sideways_ang": 0.0, "neighbours_ang": "3 Te at 2.998, 3 Te at 3.174", "bader_charge_e": 0.62}], "structure": {"cell_ang": [[4.292, 0.0, 0.0], [2.146, 3.717, 0.0], [0.0, 0.0, 30.2]], "atoms_ang": ["Te 0.000 0.000 6.253", "Sb -2.146 -1.239 7.941", "Te 2.146 1.239 9.925", "Sb 0.000 0.000 11.905", "Te -2.146 -1.239 13.610", "Te 2.146 1.239 16.586", "Sb 0.000 0.000 18.291", "Te 4.292 2.478 20.271", "Sb 2.146 1.239 22.255", "Te 0.000 0.000 23.943"]}}, "run_times": ["r²SCAN+rVV10 relaxation of the crystal, in VASP (5 atoms): 4,817 s on 16 vCPUs (Intel Xeon).", "a search of cuts and their faces on the learned potential PET-MAD (10 atoms): 84 s on 16 vCPUs (AMD EPYC).", "r²SCAN+rVV10 relaxation of a slab, in VASP (10 atoms): 196 s on 16 vCPUs (AMD EPYC).", "r²SCAN+rVV10 relaxation of a slab, from a shake, in VASP (10 atoms): 551 s on 16 vCPUs (Intel Xeon).", "r²SCAN+rVV10 single point of the closed cell, in VASP (10 atoms): 809 s on 16 vCPUs (Intel Xeon).", "r²SCAN+rVV10 single point of a slab, in VASP, 2 runs (10 atoms): 189 to 272 s each on 16 vCPUs (AMD EPYC).", "r²SCAN+rVV10 single point of a partly opened cut, in VASP, 11 runs (10 atoms): 151 to 658 s each on 16 vCPUs (AMD EPYC, Intel Xeon).", "rev-vdW-DF2 relaxation of the crystal, in VASP (5 atoms): 3,486 s on 16 vCPUs (AMD EPYC).", "rev-vdW-DF2 single point of the closed cell, in VASP (10 atoms): 343 s on 16 vCPUs (AMD EPYC).", "rev-vdW-DF2 single point of a slab, in VASP, 2 runs (10 atoms): 260 to 286 s each on 16 vCPUs (AMD EPYC, Intel Xeon).", "rev-vdW-DF2 single point of a partly opened cut, in VASP (10 atoms): 522 s on 32 vCPUs (Intel Xeon).", "optB88-vdW relaxation of the crystal, in VASP (5 atoms): 3,812 s on 16 vCPUs (AMD EPYC).", "optB88-vdW single point of the closed cell, in VASP (10 atoms): 360 s on 16 vCPUs (AMD EPYC).", "optB88-vdW single point of a slab, in VASP, 2 runs (10 atoms): 277 to 315 s each on 16 vCPUs (AMD EPYC).", "optB88-vdW single point of a partly opened cut, in VASP (10 atoms): 527 s on 16 vCPUs (Intel Xeon).", "a search of faces in a wider cell on the learned potential PET-MAD, 2 runs (20 to 40 atoms): 437 to 1,180 s each on 16 vCPUs (Intel Xeon).", "r²SCAN+rVV10 phonons and stiffness of the unstrained crystal, in VASP (20 atoms): 12,957 s on 32 vCPUs (AMD EPYC)."]}